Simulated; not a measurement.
{"material": "R-3m SrZrN₂(10-14) on Fd-3m Ge(110)", "family": "junctions of semiconductors and insulators", "design": {"substrate": "Ge", "film": "SrZrN2", "fit": 1}, "method": "One abrupt interface between two stoichiometric slabs in vacuum, at 0 K, with the film strained to the substrate. Indices are on the axes of each space group's standard setting. Each crystal was relaxed beforehand in r²SCAN+rVV10 in VASP. The learned potential PET-MAD ranked its faces and endings, and with D3 chose the arrangement, and but for magnetic metals and some other magnets set the film's thinning and inner displacements and each slab's far face, which DFT holds as they are. r²SCAN+rVV10 in our DFT code (PAW, 480 eV, dipole correction) relaxed up to 6 Å on each side of the interface, and the same atoms of each slab alone, for up to three pairs of endings. The values are those of the pair with the highest work of separation less the cost of its two cuts, which is the potential's less what the bare slabs gain in DFT. Band edges are those of the unstrained bulk crystals in HSE06, plus any spin–orbit shift from r²SCAN in VASP, lined up by the atoms' potentials in each slab's middle, and followed to the interface along any field there.", "check_against_measurements": {"summary": "The valence offsets were compared with published measurements on 103 pairs, whatever face was measured, and the conduction offsets on 40, many of them derived from measured gaps. They were 0.91 and 0.93 eV off (root mean square). Half of the valence offsets were within 0.38 eV, but 19 missed by over 1 eV, and the worst by 3.9 eV. Sorted afterwards, those with a face that is said to be made neutral by a partly filled plane, or with a warning of a field, did no better than predicting no change, and those with a gap of over 6 eV were about 1.2 eV off. The work and the dipole are unchecked. About a fifth of the library was added after this comparison: most of its magnets, ordered alloys and semimetals, every crystal of over 24 atoms, and those with Pr, Nd or a noble gas.", "properties": {"valence offset": {"bar": "missed, with a mean error in a change of 0.92 eV, against a bar of 0.35 and 1.76 for predicting no change", "least_change_taken_as_resolved": "0.95 eV"}, "conduction offset": {"bar": "missed, with a mean error in a change of 0.70 eV, against a bar of 0.35 and 1.42 for predicting no change", "least_change_taken_as_resolved": "0.95 eV"}}}, "known_limit": "Our DFT code often warns that a k-mesh, which is shifted off Γ, lacks the crystal's symmetry. For 107 bulk crystals with that warning, the HSE06 gaps were within 0.1 eV of VASP's. Its effect on the slabs is untested.", "warnings": ["Nothing tests how far the two crystals would react in time, or whether this interface could be grown. Other faces, endings or oxygen contents can give very different values."], "caution": "Some of these results are doubtful; see the notes after them.", "substrate": {"formula": "Ge", "space_group": "Fd-3m", "lattice_lengths_A": [5.658, 5.658, 5.658], "face": "(110)", "cells_in_the_ending": 1, "outer_planes_before_relaxing": "Ge₂, Ge₂ at 2.0 Å", "hse06_gap_eV": 0.67, "r2scan_rvv10_gap_without_spin_orbit_coupling_eV": 0.44, "spin_orbit_coupling_included": true, "bare_ionisation_energy_eV": 4.54, "bare_electron_affinity_eV": 3.87}, "film": {"formula": "SrZrN2", "space_group": "R-3m", "lattice_lengths_A": [3.37, 3.37, 17.731], "face": "(10-14)", "cells_in_the_ending": 1, "outer_planes_before_relaxing": "SrZrN, N at 0.3 Å, SrZrN at 2.5 Å, N at 2.8 Å", "on_the_relaxed_bare_face": "each element's outermost atom lies at a depth of 0.0 Å for Sr, 0.3 Å for N and 0.5 Å for Zr", "note": "The lattice lengths are the unstrained crystal's, and the bare levels the strained film's.", "hse06_gap_eV": 1.15, "r2scan_rvv10_gap_without_spin_orbit_coupling_eV": 0.6, "spin_orbit_coupling_included": true, "bare_ionisation_energy_eV": 3.06, "bare_electron_affinity_eV": 1.91}, "fit": "3 cells of SrZrN₂(10-14) on 3 of Ge(110), with [20-2-1] along [1-1-2], in 67.9 Å² and 192 atoms; the film is strained by −2.1% and −3.1% in the plane and +1.3% along its normal", "values": {"valence_offset_eV": -1.03, "conduction_offset_eV": -0.56, "work_of_separation_J_per_m2": 1.14, "shortest_distance_across_A": 1.97, "interface_dipole_eV": -2.51, "alignment": "staggered (type II), with the lower conduction edge in SrZrN₂ and the higher valence edge in Ge"}, "standard_errors": {}, "definitions": {"valence_offset_eV": "The film's valence edge less the substrate's.", "conduction_offset_eV": "The film's conduction edge less the substrate's.", "work_of_separation_J_per_m2": "The energy to part the interface into two relaxed slabs, with the film still strained.", "shortest_distance_across_A": "The shortest distance between an atom of the substrate and one of the film.", "interface_dipole_eV": "How far joining raises the film's levels against the substrate's, from where a common vacuum level puts them."}, "search": ["the learned potential PET-MAD, with D3's dispersion, relaxed 32 placings, and has a work of separation of 1.15 J/m² for this one", "Ge ends, before relaxing and in one cell of its face, in Ge₂, Ge₂ at 2.0 Å", "SrZrN₂ ends, before relaxing and in one cell of its face, in SrZrN, N at 0.3 Å, SrZrN at 2.5 Å, N at 2.8 Å", "the far face of Ge, away from the interface, is capped with hydrogen, which the count of atoms includes"], "other_endings": [], "bonding": "shortest distance across 1.97 Å (N–Ge, the film's atom first); contacts within 1.17 times their covalent radii and 0.7 Å of both atoms' shortest: N–Ge 2.9 per nm² at 1.97–1.98 Å, Sr–Ge 10.3 per nm² at 2.98–3.39 Å, Zr–Ge 1.5 per nm² at 3.17 Å", "structure": {"cell_A": [[4.001, 5.658, 0.0], [-8.002, 5.658, 0.0], [0.0, 0.0, 60.48]], "symbols": "Ge Ge Ge Ge Ge Ge Ge Ge Ge Ge Ge Ge Ge Ge Ge Ge Ge Ge Ge Ge Ge Ge H H Ge Ge Ge Ge Ge Ge Ge Ge Ge Ge Ge Ge Ge Ge Ge Ge Ge Ge Ge Ge Ge Ge H H Ge Ge Ge Ge Ge Ge Ge Ge Ge Ge Ge Ge Ge Ge Ge Ge Ge Ge Ge Ge Ge Ge H H N Sr Zr N N Sr Zr N N Sr Zr N N Sr Zr N N Sr Zr N N Sr Zr N N Sr Zr N N Sr Zr N N Sr Zr N N Sr Zr N N Sr Zr N N Sr Zr N N Sr Zr N N Sr Zr N N Sr Zr N N Sr Zr N N Sr Zr N N Sr Zr N N Sr Zr N N Sr Zr N N Sr Zr N N Sr Zr N N Sr Zr N N Sr Zr N N Sr Zr N N Sr Zr N N Sr Zr N N Sr Zr N N Sr Zr N N Sr Zr N", "substrate_atoms": 72, "positions_from_the_learned_potential_A": [[-2.0, 9.89, 8.24], [-4.0, 8.51, 8.24], [-4.0, 7.08, 10.21], [-2.0, 5.66, 10.21], [-6.0, 4.25, 12.21], [-4.0, 8.49, 12.21], [-4.0, 7.07, 14.21], [-6.0, 5.66, 14.21], [-6.0, 4.24, 16.21], [-4.0, 8.49, 16.21], [-4.0, 7.07, 18.22], [-2.0, 5.66, 18.22], [-6.0, 4.24, 20.22], [-4.0, 8.49, 20.22], [-4.0, 7.07, 22.22], [-6.0, 5.66, 22.22], [-6.03, 4.28, 24.22], [-3.98, 8.47, 24.19], [-3.99, 7.06, 26.18], [-2.01, 5.63, 26.38], [-5.9, 4.26, 28.28], [-4.01, 8.66, 27.95], [-6.0, 5.14, 6.99], [-3.99, 7.6, 7.0], [2.0, 4.23, 8.24], [0.0, 2.85, 8.24], [0.0, 1.42, 10.21], [-6.0, 5.66, 10.21], [2.0, 4.25, 12.21], [0.0, 2.83, 12.21], [0.0, 1.41, 14.21], [2.0, 5.66, 14.21], [2.0, 4.24, 16.21], [0.0, 2.83, 16.21], [0.0, 1.41, 18.22], [-6.0, 5.66, 18.22], [2.0, 4.24, 20.22], [0.0, 2.83, 20.22], [0.0, 1.41, 22.22], [2.0, 5.66, 22.22], [2.01, 4.21, 24.17], [0.01, 2.79, 24.33], [0.0, 1.42, 26.45], [-5.98, 5.64, 26.27], [2.06, 4.51, 28.11], [0.11, 2.95, 28.62], [2.0, 5.14, 6.99], [0.01, 1.94, 7.0], [-2.0, 4.23, 8.24], [-4.0, 2.85, 8.24], [0.0, 7.08, 10.21], [2.0, 5.66, 10.21], [-2.0, 4.25, 12.21], [-4.0, 2.83, 12.21], [-0.0, 7.07, 14.21], [-2.0, 5.66, 14.21], [-2.0, 4.24, 16.21], [-4.0, 2.83, 16.21], [-0.0, 7.07, 18.22], [2.0, 5.66, 18.22], [-2.0, 4.24, 20.22], [-4.0, 2.83, 20.22], [-0.0, 7.07, 22.22], [-2.0, 5.66, 22.22], [-2.0, 4.25, 24.3], [-4.03, 2.87, 24.17], [-0.03, 7.11, 26.12], [1.97, 5.71, 26.07], [-2.19, 4.15, 28.59], [-0.05, 8.13, 28.3], [-2.0, 5.14, 6.99], [0.01, 7.6, 7.0], [-4.25, 10.57, 53.21], [-4.07, 7.99, 53.49], [-6.08, 5.16, 53.0], [-6.52, 7.37, 52.99], [-6.02, 5.24, 50.9], [-4.5, 10.22, 50.73], [-6.44, 7.48, 50.76], [-4.27, 7.71, 50.57], [-6.45, 7.47, 48.46], [-6.24, 4.93, 48.28], [-4.24, 7.76, 48.28], [-4.7, 9.93, 48.11], [-4.21, 7.81, 45.99], [-6.67, 7.15, 45.81], [-4.67, 9.98, 45.81], [-6.46, 4.61, 45.64], [-4.63, 10.04, 43.52], [-4.43, 7.49, 43.34], [-6.43, 4.66, 43.34], [-6.89, 6.84, 43.17], [-6.39, 4.72, 41.05], [-4.85, 9.72, 40.87], [-6.85, 6.89, 40.87], [-4.65, 7.18, 40.7], [-6.82, 6.94, 38.58], [-2.61, 10.06, 38.4], [-4.61, 7.23, 38.4], [-5.07, 9.4, 38.23], [-4.58, 7.28, 36.11], [-7.04, 6.63, 35.93], [-5.04, 9.46, 35.93], [-2.83, 9.74, 35.76], [-5.01, 9.5, 33.66], [-4.77, 6.97, 33.49], [-2.82, 9.72, 33.5], [-7.27, 6.34, 33.29], [-2.79, 9.81, 31.32], [-2.57, 7.32, 30.39], [-4.68, 4.47, 31.1], [-5.05, 6.55, 31.1], [1.08, 6.8, 53.21], [1.26, 4.22, 53.49], [-0.74, 1.39, 53.0], [-1.19, 3.59, 52.99], [-0.68, 1.47, 50.9], [0.84, 6.45, 50.73], [-1.11, 3.71, 50.76], [1.06, 3.94, 50.57], [-1.11, 3.7, 48.46], [-0.91, 1.16, 48.28], [1.09, 3.98, 48.28], [0.63, 6.15, 48.11], [1.13, 4.04, 45.99], [-1.33, 3.38, 45.81], [0.67, 6.21, 45.81], [-1.13, 0.84, 45.64], [0.7, 6.26, 43.52], [0.91, 3.72, 43.34], [-1.09, 0.89, 43.34], [-1.55, 3.06, 43.17], [-1.06, 0.95, 41.05], [0.48, 5.95, 40.87], [-1.52, 3.12, 40.87], [0.69, 3.4, 40.7], [-1.49, 3.17, 38.58], [2.72, 6.29, 38.4], [0.72, 3.46, 38.4], [0.26, 5.63, 38.23], [0.76, 3.51, 36.11], [-1.71, 2.86, 35.93], [0.3, 5.68, 35.93], [2.5, 5.97, 35.76], [0.33, 5.73, 33.68], [0.56, 3.24, 33.39], [2.5, 5.96, 33.49], [-1.9, 2.59, 33.25], [2.55, 6.07, 31.31], [-5.2, 9.16, 30.81], [-7.21, 6.26, 31.18], [0.26, 2.75, 30.58], [-1.58, 8.69, 53.21], [-1.4, 6.11, 53.49], [-3.41, 3.27, 53.0], [-3.85, 5.48, 52.99], [-3.35, 3.36, 50.9], [-1.83, 8.34, 50.73], [-3.78, 5.59, 50.76], [-1.61, 5.82, 50.57], [-3.78, 5.58, 48.46], [-3.57, 3.04, 48.28], [-1.57, 5.87, 48.28], [-2.03, 8.04, 48.11], [-1.54, 5.92, 45.99], [-4.0, 5.27, 45.81], [-2.0, 8.1, 45.81], [-3.79, 2.72, 45.64], [-1.97, 8.15, 43.52], [-1.76, 5.61, 43.34], [-3.76, 2.78, 43.34], [-4.22, 4.95, 43.17], [-3.73, 2.83, 41.05], [-2.19, 7.83, 40.87], [-4.19, 5.0, 40.87], [-1.98, 5.29, 40.7], [-4.15, 5.06, 38.58], [0.05, 8.17, 38.4], [-1.94, 5.34, 38.4], [-2.41, 7.52, 38.23], [-1.91, 5.4, 36.11], [-4.37, 4.74, 35.93], [-2.37, 7.57, 35.93], [-0.17, 7.86, 35.76], [-2.33, 7.62, 33.7], [-2.1, 5.16, 33.29], [-0.18, 7.88, 33.47], [-4.59, 4.42, 33.3], [-0.1, 7.93, 31.32], [0.19, 5.54, 30.4], [-1.97, 2.46, 31.16], [-2.36, 4.7, 30.48]], "relaxed_positions_A": [[-2.0, 9.89, 8.24], [-4.0, 8.51, 8.24], [-4.0, 7.08, 10.21], [-2.0, 5.66, 10.21], [-6.0, 4.25, 12.21], [-4.0, 8.49, 12.21], [-4.0, 7.07, 14.21], [-6.0, 5.66, 14.21], [-6.0, 4.24, 16.21], [-4.0, 8.49, 16.21], [-4.0, 7.07, 18.22], [-2.0, 5.66, 18.22], [-6.0, 4.24, 20.22], [-4.0, 8.49, 20.22], [-4.0, 7.07, 22.22], [-6.0, 5.66, 22.22], [-6.04, 4.26, 24.21], [-4.0, 8.45, 24.24], [-4.03, 6.95, 26.24], [-2.0, 5.59, 26.38], [-5.86, 4.23, 28.22], [-3.98, 8.9, 27.63], [-6.0, 5.14, 6.99], [-3.99, 7.6, 7.0], [2.0, 4.23, 8.24], [0.0, 2.85, 8.24], [0.0, 1.42, 10.21], [-6.0, 5.66, 10.21], [2.0, 4.25, 12.21], [0.0, 2.83, 12.21], [0.0, 1.41, 14.21], [2.0, 5.66, 14.21], [2.0, 4.24, 16.21], [0.0, 2.83, 16.21], [0.0, 1.41, 18.22], [-6.0, 5.66, 18.22], [2.0, 4.24, 20.22], [0.0, 2.83, 20.22], [0.0, 1.41, 22.22], [2.0, 5.66, 22.22], [2.01, 4.22, 24.17], [-0.0, 2.81, 24.29], [-0.05, 1.47, 26.41], [-6.1, 5.66, 26.23], [2.05, 4.57, 28.07], [0.12, 2.99, 28.56], [2.0, 5.14, 6.99], [0.01, 1.94, 7.0], [-2.0, 4.23, 8.24], [-4.0, 2.85, 8.24], [0.0, 7.08, 10.21], [2.0, 5.66, 10.21], [-2.0, 4.25, 12.21], [-4.0, 2.83, 12.21], [0.0, 7.07, 14.21], [-2.0, 5.66, 14.21], [-2.0, 4.24, 16.21], [-4.0, 2.83, 16.21], [0.0, 7.07, 18.22], [2.0, 5.66, 18.22], [-2.0, 4.24, 20.22], [-4.0, 2.83, 20.22], [0.0, 7.07, 22.22], [-2.0, 5.66, 22.22], [-2.01, 4.24, 24.28], [-4.05, 2.87, 24.15], [-0.06, 7.11, 26.09], [1.94, 5.76, 26.01], [-2.18, 4.12, 28.57], [-0.05, 8.09, 28.27], [-2.0, 5.14, 6.99], [0.01, 7.6, 7.0], [-4.19, 10.61, 53.2], [-4.01, 8.03, 53.47], [-6.02, 5.2, 52.98], [-6.46, 7.41, 52.97], [-5.96, 5.28, 50.89], [-4.44, 10.26, 50.72], [-6.38, 7.52, 50.75], [-4.22, 7.75, 50.56], [-6.39, 7.51, 48.44], [-6.18, 4.97, 48.27], [-4.18, 7.79, 48.27], [-4.64, 9.97, 48.1], [-4.15, 7.85, 45.97], [-6.61, 7.19, 45.8], [-4.61, 10.02, 45.8], [-6.4, 4.65, 45.63], [-4.58, 10.08, 43.5], [-4.37, 7.53, 43.33], [-6.37, 4.7, 43.33], [-6.83, 6.87, 43.16], [-6.34, 4.76, 41.03], [-4.8, 9.76, 40.86], [-6.8, 6.93, 40.86], [-4.59, 7.21, 40.69], [-6.76, 6.98, 38.56], [-2.56, 10.1, 38.39], [-4.55, 7.27, 38.39], [-5.02, 9.44, 38.22], [-4.52, 7.32, 36.09], [-6.98, 6.67, 35.92], [-4.98, 9.49, 35.92], [-2.78, 9.78, 35.75], [-4.95, 9.54, 33.63], [-4.71, 7.01, 33.45], [-2.77, 9.76, 33.48], [-7.21, 6.38, 33.26], [-2.71, 9.86, 31.28], [-2.54, 7.35, 30.29], [-4.61, 4.5, 31.13], [-4.99, 6.6, 31.03], [1.14, 6.84, 53.2], [1.32, 4.26, 53.47], [-0.69, 1.43, 52.98], [-1.13, 3.63, 52.97], [-0.63, 1.51, 50.89], [0.9, 6.49, 50.72], [-1.05, 3.74, 50.75], [1.12, 3.98, 50.56], [-1.06, 3.74, 48.44], [-0.85, 1.19, 48.27], [1.15, 4.02, 48.27], [0.69, 6.19, 48.1], [1.18, 4.08, 45.97], [-1.28, 3.42, 45.8], [0.73, 6.25, 45.8], [-1.07, 0.88, 45.63], [0.76, 6.3, 43.5], [0.96, 3.76, 43.33], [-1.03, 0.93, 43.33], [-1.5, 3.1, 43.16], [-1.0, 0.99, 41.03], [0.54, 5.99, 40.86], [-1.46, 3.16, 40.86], [0.74, 3.44, 40.69], [-1.43, 3.21, 38.56], [2.78, 6.33, 38.39], [0.78, 3.5, 38.39], [0.32, 5.67, 38.22], [0.81, 3.55, 36.09], [-1.65, 2.9, 35.92], [0.35, 5.72, 35.92], [2.56, 6.01, 35.75], [0.38, 5.76, 33.66], [0.62, 3.28, 33.38], [2.56, 5.99, 33.46], [-1.84, 2.63, 33.22], [2.6, 6.11, 31.29], [-5.13, 9.22, 30.75], [-7.15, 6.32, 31.16], [0.31, 2.76, 30.51], [-1.52, 8.73, 53.2], [-1.35, 6.15, 53.47], [-3.35, 3.31, 52.98], [-3.79, 5.52, 52.97], [-3.29, 3.4, 50.89], [-1.77, 8.38, 50.72], [-3.72, 5.63, 50.75], [-1.55, 5.86, 50.56], [-3.72, 5.62, 48.44], [-3.52, 3.08, 48.27], [-1.52, 5.91, 48.27], [-1.98, 8.08, 48.1], [-1.48, 5.96, 45.97], [-3.94, 5.31, 45.8], [-1.94, 8.13, 45.8], [-3.74, 2.76, 45.63], [-1.91, 8.19, 43.5], [-1.7, 5.65, 43.33], [-3.7, 2.82, 43.33], [-4.16, 4.99, 43.16], [-3.67, 2.87, 41.03], [-2.13, 7.87, 40.86], [-4.13, 5.04, 40.86], [-1.92, 5.33, 40.69], [-4.09, 5.1, 38.56], [0.11, 8.21, 38.39], [-1.89, 5.38, 38.39], [-2.35, 7.55, 38.22], [-1.85, 5.44, 36.09], [-4.32, 4.78, 35.92], [-2.31, 7.61, 35.92], [-0.11, 7.89, 35.75], [-2.28, 7.66, 33.68], [-2.05, 5.19, 33.29], [-0.13, 7.9, 33.44], [-4.53, 4.46, 33.27], [-0.04, 7.97, 31.31], [0.23, 5.57, 30.39], [-1.92, 2.49, 31.16], [-2.33, 4.72, 30.44]], "largest_force_eV_per_A": 0.052}, "notes_on_the_results": {"warnings": ["Alone, the slab of Ge has states deep in its gap, as a face that isn't fully reconstructed does. Its bare levels, the dipole and the work may therefore be far from a real surface's, and so may the line-up where the crystals hardly bond."]}, "run_times": ["structure search with the learned potential PET-MAD and D3 (192 atoms): 285 s on 16 vCPUs (AMD EPYC).", "r²SCAN+rVV10 potentials and edges of a bulk crystal in our DFT code, 2 runs (2 to 4 atoms): 3 to 5 s each on 16 vCPUs (AMD EPYC).", "HSE06 band edges of a bulk crystal in our DFT code, 2 runs (2 to 4 atoms): 4 to 13 s each on 16 vCPUs (AMD EPYC).", "r²SCAN+rVV10 relaxation of a slab in our DFT code, 3 runs (72 to 192 atoms): 66 to 901 s each on 16 vCPUs (AMD EPYC).", "r²SCAN+rVV10 single point of a slab in our DFT code, 3 runs (72 to 192 atoms): 51 to 269 s each on 16 vCPUs (AMD EPYC)."]}